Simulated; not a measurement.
{"series": "Ordered monolayers: R = biphenyl-4-yl; bare W(110); 4.72 molecules per nm²", "what_changes": "the head", "about": "These values are gathered from the members' own records, and the series may have further members that aren't given here. A pair of members is compared in the methods that have both. The methods disagree on it if two put it in opposite orders, each by more than any stated margin, and it's otherwise too close to tell if one is within that margin. Signs are counted likewise. A percentage is null where the mean size is within the margin. Agreement between methods doesn't show that they're right.", "quantities": [{"quantity": "the energy of the equation, per molecule, in eV", "methods_and_checks": ["Plane-wave PAW DFT in VASP 6.6.1, at 0 K with no vibrations. rev-vdW-DF2 relaxed the structures, and r²SCAN+rVV10, optB88-vdW and BEEF-vdW are single points on those. These calculations missed our marks against measured monolayers, as their changes of work function are off by 69 to 87%, mostly too negative, and their energies are unchecked. A second, harder search of 55 random layers found a packing over 0.1 eV lower for 3 of them, by up to 0.3 eV (16%). It moved their changes of work function, which depend strongly on the packing, by about 0.14 eV (12%) on average, and by up to 1.6 eV."], "members": [{"member": "R–COOH → RCOO* + ½ H₂", "rev-vdW-DF2": -2.82, "r²SCAN+rVV10": -2.99, "optB88-vdW": -3.19, "BEEF-vdW": -2.33}, {"member": "R–PO(OH)₂ → RPO₃H* + ½ H₂", "rev-vdW-DF2": -3.6, "r²SCAN+rVV10": -3.86, "optB88-vdW": -3.95, "BEEF-vdW": -2.78}, {"member": "R–SH → RS* + ½ H₂", "rev-vdW-DF2": -3.11, "r²SCAN+rVV10": -3.32, "optB88-vdW": -3.28, "BEEF-vdW": -2.55}], "agreement": {"margin": 0.1, "all methods": {"on_each_member's_sign": {"agree": 3, "disagree": 0}, "on_each_pair's_order": {"agree": 2, "disagree": 0, "too_close_to_tell": 1}}, "r²SCAN+rVV10 against rev-vdW-DF2": {"on_each_member's_sign": {"agree": 3, "disagree": 0}, "on_each_pair's_order": {"agree": 3, "disagree": 0}, "mean_difference": -0.213, "mean_absolute_difference_as_percent_of_the_mean_size": 6.7, "mean_absolute_difference_in_changes_between_members_as_percent_of_their_mean_size": 11.5}, "optB88-vdW against rev-vdW-DF2": {"on_each_member's_sign": {"agree": 3, "disagree": 0}, "on_each_pair's_order": {"agree": 2, "disagree": 0, "too_close_to_tell": 1}, "mean_difference": -0.297, "mean_absolute_difference_as_percent_of_the_mean_size": 9.3, "mean_absolute_difference_in_changes_between_members_as_percent_of_their_mean_size": 25.6}, "BEEF-vdW against rev-vdW-DF2": {"on_each_member's_sign": {"agree": 3, "disagree": 0}, "on_each_pair's_order": {"agree": 3, "disagree": 0}, "mean_difference": 0.623, "mean_absolute_difference_as_percent_of_the_mean_size": 19.6, "mean_absolute_difference_in_changes_between_members_as_percent_of_their_mean_size": 42.3}}}, {"quantity": "the change of work function, in eV", "methods_and_checks": ["Plane-wave PAW DFT in VASP 6.6.1, at 0 K with no vibrations. rev-vdW-DF2 relaxed the structures, and r²SCAN+rVV10, optB88-vdW and BEEF-vdW are single points on those. These calculations missed our marks against measured monolayers, as their changes of work function are off by 69 to 87%, mostly too negative, and their energies are unchecked. A second, harder search of 55 random layers found a packing over 0.1 eV lower for 3 of them, by up to 0.3 eV (16%). It moved their changes of work function, which depend strongly on the packing, by about 0.14 eV (12%) on average, and by up to 1.6 eV."], "members": [{"member": "R–COOH → RCOO* + ½ H₂", "rev-vdW-DF2": -2.16, "r²SCAN+rVV10": -2.33, "optB88-vdW": -2.11, "BEEF-vdW": -2.08}, {"member": "R–PO(OH)₂ → RPO₃H* + ½ H₂", "rev-vdW-DF2": -2.63, "r²SCAN+rVV10": -2.86, "optB88-vdW": -2.57, "BEEF-vdW": -2.56}, {"member": "R–SH → RS* + ½ H₂", "rev-vdW-DF2": -1.94, "r²SCAN+rVV10": -2.06, "optB88-vdW": -1.89, "BEEF-vdW": -1.84}], "agreement": {"margin": 0.3, "all methods": {"on_each_member's_sign": {"agree": 3, "disagree": 0}, "on_each_pair's_order": {"agree": 2, "disagree": 0, "too_close_to_tell": 1}}, "r²SCAN+rVV10 against rev-vdW-DF2": {"on_each_member's_sign": {"agree": 3, "disagree": 0}, "on_each_pair's_order": {"agree": 2, "disagree": 0, "too_close_to_tell": 1}, "mean_difference": -0.173, "mean_absolute_difference_as_percent_of_the_mean_size": 7.7, "mean_absolute_difference_in_changes_between_members_as_percent_of_their_mean_size": 15.9}, "optB88-vdW against rev-vdW-DF2": {"on_each_member's_sign": {"agree": 3, "disagree": 0}, "on_each_pair's_order": {"agree": 2, "disagree": 0, "too_close_to_tell": 1}, "mean_difference": 0.0533, "mean_absolute_difference_as_percent_of_the_mean_size": 2.4, "mean_absolute_difference_in_changes_between_members_as_percent_of_their_mean_size": 1.4}, "BEEF-vdW against rev-vdW-DF2": {"on_each_member's_sign": {"agree": 3, "disagree": 0}, "on_each_pair's_order": {"agree": 2, "disagree": 0, "too_close_to_tell": 1}, "mean_difference": 0.0833, "mean_absolute_difference_as_percent_of_the_mean_size": 3.7, "mean_absolute_difference_in_changes_between_members_as_percent_of_their_mean_size": 4.3}}}]}